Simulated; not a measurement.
{"formula": "Ba4As2S", "space_group": "I-42d", "property": "lattice thermal conductivity", "of": {"temperature_K": 300}, "method": {"name": "the phonons' Boltzmann equation with three-phonon, four-phonon and isotope scattering, and wave-like tunnelling between branches, on forces from r²SCAN+rVV10", "program": "The DFT code, phono3py 4.13 and FourPhonon 1.3, with our own scripts for the force constants", "known_error": "In our test of r²SCAN near 300 K on 44 crystals that are bonded in three dimensions, it lay typically 13% above single crystals' measured values and 50% above polycrystals', and one in ten was off by a factor of 2."}, "notes": ["The crystal is taken as perfectly ordered, and any mixing of its elements on one kind of site, as in a solid solution, would usually lower the conductivity, and greatly if their masses differ widely.", "The conductivity is a mean over directions, for the perfect lattice as it is at 0 K, whether or not that survives to this temperature.", "The force constants were fitted to the forces in 100 randomly displaced supercells, with Born charges found by perturbation theory with r²SCAN.", "The strongest bonds set the cubic forces' share, which says little of a loosely held atom.", "The carriers' medians are weighted by the heat that each mode carries, and that of the free path needn't be the product of the other two. These medians follow whichever modes still carry the heat, so more scattering can raise them.", "Branches are counted from the lowest at each wavevector.", "The phonons' mesh has 686 wavevectors, and a listed mode's share of the heat is that of all its equivalent wavevectors together. The modes nearest Γ also stand for the longer waves that the mesh misses, so their shares, and those of the lowest frequencies, depend on the mesh.", "Tunnelling between branches is in the conductivity, and is left out of the shares of the heat and of the medians.", "Wavevectors q are in the reciprocal axes of the conventional cell.", "The remaining notes are on the crystal's structure and ground state.", "The gap in r²SCAN+rVV10 is typically 20 to 30% too narrow, by our tests."], "structure": {"cell": {"a": 9.819, "c": 9.806}, "sites": [["Ba", "16e", 0.0692, 0.1837, 0.3083], ["As", "8d", 0.3729, 0.25, 0.125], ["S", "4a", 0, 0, 0]], "relaxed_in": "r²SCAN+rVV10", "starting_structure": "a guess, made by putting other elements into another crystal's structure, and relaxing or resizing it with learned potentials"}, "values": {"conductivity_W_per_m_K": 1.1, "conductivity_by_axis_W_per_m_K": {"a": 1.1, "b": 1.1, "c": 1.1}, "isotopically_pure_conductivity_W_per_m_K": 1.1, "conductivity_in_100_nm_grains_W_per_m_K": 0.84, "conductivity_by_axis_within_one_100_nm_grain_W_per_m_K": {"a": 0.83, "b": 0.83, "c": 0.86}, "frequency_below_which_heat_is_carried_in_100_nm_grains_cm-1": {"50%": 37, "90%": 95}, "percent_of_heat_by_the_lowest_three_branches_in_100_nm_grains": 64, "lattice_thermal_diffusivity_mm2_per_s": 0.88, "isochoric_heat_capacity_MJ_per_m3_K": 1.2, "heat_carriers": {"median_free_path_nm": 16, "median_speed_km_per_s": 1.7, "median_lifetime_ps": 7.7, "percent_of_heat_capacity_that_carries_half_the_heat": 1.0}, "frequency_below_which_heat_is_carried_cm-1": {"50%": 30, "90%": 86}, "percent_of_heat_by_frequency_cm-1": {"0 to 20": 30, "20 to 40": 36, "40 to 60": 13, "60 to 80": 9, "80 to 100": 5, "100 to 120": 4, "over 120": 3}, "percent_of_heat_by_branch": {"1": 29, "2": 24, "3": 18, "4": 2, "5": 2, "6": 2, "7 to 42": 23}, "modes_that_carry_the_most_heat": [{"branch": 1, "at": "q = (1/7, 0, 0)", "equivalent_wavevectors": 4, "frequency_cm-1": 8, "speed_km_per_s": 1.7, "lifetime_ps": 120, "percent_of_heat": 3.7}, {"branch": 2, "at": "q = (1/7, 0, 0)", "equivalent_wavevectors": 4, "frequency_cm-1": 9, "speed_km_per_s": 1.8, "lifetime_ps": 100, "percent_of_heat": 3.6}, {"branch": 3, "at": "q = (1/7, 0, 0)", "equivalent_wavevectors": 4, "frequency_cm-1": 19, "speed_km_per_s": 3.8, "lifetime_ps": 22, "percent_of_heat": 3.4}, {"branch": 1, "at": "q = (1/7, 0, 1/7)", "equivalent_wavevectors": 8, "frequency_cm-1": 12, "speed_km_per_s": 1.7, "lifetime_ps": 57, "percent_of_heat": 3.3}, {"branch": 3, "at": "q = (1/7, 0, 1/7)", "equivalent_wavevectors": 8, "frequency_cm-1": 23, "speed_km_per_s": 3.2, "lifetime_ps": 15, "percent_of_heat": 3.1}, {"branch": 3, "at": "q = (1/7, 1/7, 1/7)", "equivalent_wavevectors": 8, "frequency_cm-1": 27, "speed_km_per_s": 3.1, "lifetime_ps": 12, "percent_of_heat": 1.9}, {"branch": 1, "at": "q = (0, 0, 1/7)", "equivalent_wavevectors": 2, "frequency_cm-1": 9, "speed_km_per_s": 1.8, "lifetime_ps": 110, "percent_of_heat": 1.9}, {"branch": 2, "at": "q = (0, 0, 1/7)", "equivalent_wavevectors": 2, "frequency_cm-1": 9, "speed_km_per_s": 1.8, "lifetime_ps": 110, "percent_of_heat": 1.9}], "heat_capacity_weighted_anharmonic_linewidth_percent_of_frequency": 2.7, "cubic_forces_at_classical_thermal_displacements_percent_of_harmonic": 19, "four_phonon_percent_of_heat_carrying_phonons_scattering": 10, "tunnelling_percent_of_conductivity": 18}, "ground_state": {"method": "r²SCAN+rVV10", "program": "dft", "energy_above_hull_meV_per_atom": 0, "magnetic_order": "none"}, "notes_on_the_results": {"notes": ["The conductivity would be 9% higher without four-phonon scattering, and unchanged in the relaxation-time approximation.", "Our own correction for the longest sound waves, which phono3py's mesh samples poorly, gives 10% of the conductivity.", "The grains' walls are taken to scatter every phonon. The conductivity in grains includes 0.19 W/(m K) of tunnelling, which was calculated again with the walls' scattering added to the modes' widths. The values by axis within one grain include tunnelling.", "Tunnelling isn't calculated again for the mean values without four-phonon scattering and with one isotope of each element, but is held at 0.19 W/(m K).", "By the fitted force constants, the lowest optical mode at Γ is 47 cm⁻¹, with 93% of its kinetic energy on Ba; and the lowest mode of the waves that double the cell, at q = (1/2, 1/2, 0), is 36 cm⁻¹, moving the atoms mostly along c, with 84% of its kinetic energy on Ba and 14% on As. Under 40 cm⁻¹ the fit can be off by tens of cm⁻¹, and can hide a weak instability. A mode can be low because its atoms are heavy, so these shares needn't show which atom is held most loosely.", "A separate calculation of its harmonic spectrum, by frozen waves, found no imaginary mode at its own wavevectors."]}, "run_times": {"this_property": ["Drawing of randomly displaced supercells: 1 s on 4 vCPUs (AMD EPYC).", "r²SCAN+rVV10 single point, 104 runs: from 8 s (42 atoms, 4 k-points) to 39 s (70 atoms, 9 k-points) on 16 vCPUs, summing to 32 min.", "r²SCAN DFPT permittivity and Born charges with their ground state (14 atoms, 4×4×4 k-mesh, further k-points of its own for the field's response): 33 s on 16 vCPUs (AMD EPYC).", "phono3py and FourPhonon, phonon Boltzmann transport with three-phonon scattering and randomly sampled four-phonon processes, after a fit of force constants to given forces (14 atoms, 686 three-phonon q-points): 4.4 min on 16 vCPUs (AMD EPYC).", "Together these used 9.8 vCPU-hours."]}}